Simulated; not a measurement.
{"material": "amorphous Si₄₁Al₃₃Ta₂₆ oxynitride with 7% N", "family": "silicate, aluminate and oxynitride glasses", "design": {"Al": 33, "Mg": 0, "Sr": 0, "La": 0, "Y": 0, "Sc": 0, "Ta": 26, "Ti": 0, "nitrogen": 7}, "nominal_atomic_percent": {"Si": 14.14, "Al": 11.38, "Ta": 8.97, "O": 60.91, "N": 4.58}, "method": "One small cell of this glass, which a learned potential quenched from the melt. r²SCAN in the DFT code relaxed the atoms without spin, in a cell whose volume the potential had set, and HSE06 was run on the result. A gap lies between a cell's highest filled and lowest empty levels at Γ, so tail and defect states count. The formation energy is from the elements' crystals and O₂ and N₂ molecules, with no correction. The quench is many orders of magnitude faster than any real melt's, and the glass has no hydrogen or pores, so a deposited film may be denser or lighter. This composition may crystallise, unmix or lose nitrogen when it is really melted.", "check_against_measurements": "None of these values has been checked against measurements.", "atoms_in_the_cell": {"Al": 9, "N": 4, "O": 47, "Si": 11, "Ta": 7}, "shows_crystalline_order": false, "formation_energy_ev_per_atom": -2.801, "r2scan_gap_ev": 3.383, "hse06_gap_ev": 4.379, "relaxation": {"converged": true, "steps": 8, "energy_change_ev": -0.236, "largest_force_left_ev_per_angstrom": 0.034}, "structure_from_the_learned_potential": {"cubic_cell_side_angstrom": 10.399, "positions_angstrom": {"Al": [[0.82, 8.97, 8.051], [7.903, 6.368, 6.117], [10.115, 7.018, 2.472], [4.525, 7.612, 2.242], [8.705, 10.077, 9.614], [8.516, 9.034, 6.681], [9.474, 4.324, 9.139], [7.474, 3.734, 6.986], [0.885, 1.439, 9.114]], "N": [[0.771, 7.872, 3.745], [3.174, 1.994, 6.467], [5.635, 0.586, 5.514], [6.285, 5.769, 10.223]], "O": [[5.602, 4.529, 2.292], [3.14, 9.209, 4.388], [8.039, 3.288, 8.663], [1.827, 10.275, 8.861], [4.071, 6.265, 1.13], [7.524, 2.587, 5.678], [4.776, 0.978, 9.403], [9.477, 9.253, 8.182], [3.847, 8.416, 9.909], [7.325, 7.826, 7.262], [6.799, 2.085, 0.822], [1.151, 1.257, 4.841], [6.005, 8.419, 1.877], [3.882, 9.575, 7.089], [5.692, 2.939, 7.637], [4.433, 3.772, 10.38], [9.153, 7.646, 5.654], [7.97, 10.231, 1.315], [0.387, 4.463, 8.039], [7.71, 8.453, 10.105], [7.09, 1.099, 3.466], [2.295, 5.229, 10.057], [8.987, 4.853, 6.229], [1.472, 10.346, 2.634], [3.439, 4.179, 7.967], [9.943, 0.823, 10.003], [8.957, 5.98, 9.301], [2.916, 8.281, 1.976], [8.566, 7.719, 2.146], [9.969, 5.256, 2.782], [0.969, 8.797, 6.347], [0.863, 6.184, 5.947], [1.536, 7.664, 8.929], [4.521, 6.703, 3.759], [2.124, 2.541, 9.69], [1.021, 3.651, 5.659], [3.466, 1.384, 3.688], [8.954, 2.273, 2.283], [4.662, 4.168, 5.533], [6.942, 5.433, 7.395], [10.098, 3.809, 0.267], [1.422, 2.65, 2.53], [7.367, 0.58, 8.87], [0.759, 7.109, 1.075], [6.987, 5.883, 4.693], [8.236, 10.384, 5.687], [0.576, 1.686, 7.411]], "Si": [[7.182, 1.087, 5.131], [0.417, 7.643, 5.379], [7.507, 8.603, 1.37], [7.668, 1.316, 2.003], [1.891, 1.333, 3.379], [2.024, 8.906, 3.227], [0.228, 4.799, 6.49], [2.99, 3.869, 9.514], [5.142, 5.049, 0.771], [1.46, 2.167, 6.178], [4.229, 3.281, 6.871]], "Ta": [[3.886, 0.365, 5.379], [3.711, 9.924, 8.864], [6.444, 2.056, 9.334], [5.424, 5.165, 4.089], [10.244, 3.585, 2.047], [2.313, 7.063, 0.122], [7.309, 6.675, 8.999]]}}, "structure_relaxed_by_dft": {"cubic_cell_side_angstrom": 10.399, "positions_angstrom": {"Al": [[0.809, 8.98, 8.054], [7.885, 6.399, 6.141], [10.124, 6.972, 2.518], [4.514, 7.634, 2.245], [8.728, 10.073, 9.629], [8.498, 9.054, 6.659], [9.448, 4.338, 9.147], [7.456, 3.756, 6.972], [0.893, 1.453, 9.113]], "N": [[0.793, 7.86, 3.759], [3.171, 1.981, 6.476], [5.594, 0.682, 5.508], [6.351, 5.728, 10.253]], "O": [[5.607, 4.549, 2.325], [3.203, 9.192, 4.314], [8.024, 3.296, 8.659], [1.829, 10.285, 8.855], [4.097, 6.279, 1.12], [7.516, 2.635, 5.62], [4.816, 1.018, 9.373], [9.47, 9.291, 8.16], [3.844, 8.442, 9.839], [7.322, 7.845, 7.233], [6.824, 2.078, 0.802], [1.2, 1.2, 4.864], [6.015, 8.41, 1.876], [3.899, 9.55, 7.096], [5.728, 2.912, 7.607], [4.424, 3.799, 0.009], [9.176, 7.661, 5.649], [7.996, 10.231, 1.311], [0.363, 4.4, 8.041], [7.723, 8.453, 10.101], [7.058, 1.08, 3.445], [2.311, 5.25, 9.999], [8.959, 4.872, 6.267], [1.482, 10.342, 2.63], [3.491, 4.164, 7.964], [9.964, 0.824, 10.018], [8.952, 6.017, 9.209], [2.887, 8.27, 1.926], [8.604, 7.731, 2.144], [9.936, 5.208, 2.866], [1.027, 8.773, 6.364], [0.848, 6.159, 5.976], [1.44, 7.702, 9.035], [4.495, 6.682, 3.756], [2.134, 2.557, 9.688], [0.969, 3.616, 5.649], [3.474, 1.401, 3.694], [8.917, 2.294, 2.321], [4.67, 4.147, 5.528], [6.888, 5.449, 7.392], [10.089, 3.843, 0.288], [1.384, 2.647, 2.566], [7.387, 0.585, 8.873], [0.783, 6.94, 1.122], [6.994, 5.899, 4.681], [8.191, 0.021, 5.682], [0.558, 1.661, 7.414]], "Si": [[7.164, 1.131, 5.109], [0.447, 7.628, 5.4], [7.524, 8.597, 1.37], [7.661, 1.303, 1.997], [1.902, 1.321, 3.383], [2.036, 8.9, 3.224], [0.2, 4.772, 6.493], [3.012, 3.878, 9.495], [5.155, 5.054, 0.795], [1.447, 2.147, 6.184], [4.253, 3.245, 6.862]], "Ta": [[3.863, 0.369, 5.373], [3.703, 9.968, 8.834], [6.457, 2.047, 9.323], [5.432, 5.177, 4.113], [10.222, 3.574, 2.065], [2.308, 7.059, 0.134], [7.277, 6.673, 8.986]]}}, "run_times": ["a learned potential's quench at 7 K/ps in LAMMPS, 4 melts to a run, 4 runs (400 to 403 atoms): 3,583 to 3,800 s each on 4 vCPUs (AMD EPYC, Intel Xeon).", "a learned potential's quench of 6 small cells in LAMMPS (78 atoms): 289 s on 4 vCPUs (AMD EPYC).", "r²SCAN relaxation, 6 runs (78 to 81 atoms): 31 to 60 s each on 16 vCPUs (AMD EPYC, Intel Xeon).", "r²SCAN single point, 6 runs (78 to 81 atoms): 6 to 8 s each on 16 vCPUs (AMD EPYC).", "HSE06 single point, 6 runs (78 to 81 atoms): 12 to 31 s each on 16 vCPUs (AMD EPYC, Intel Xeon)."]}